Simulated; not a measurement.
{"formula": "YAu2O4", "space_group": "C2/c", "property": "Bader charges", "method": {"name": "r²SCAN, with Bader's analysis of the density", "program": "our DFT code", "known_error": "In our tests on over 100 crystals, our DFT code's and VASP's mean charges of an element differed by 0.01 e in the median, and by about 0.3 e at most, in perchlorates, where our DFT code's match a calculation with all the electrons."}, "notes": ["Sites are numbered by element in the order of the structure's list, and are given only where an element's atoms differ by 0.05 e or more.", "A Bader charge is not an oxidation state: in a salt it's usually smaller, and in an alloy it also counts how the atoms share the space.", "Our own script averages the atoms' charges, and gives any maximum of the density on a bond between two like atoms of a non-metal or metalloid to those atoms.", "The values leave out spin–orbit coupling.", "The remaining notes are on the crystal's structure and ground state.", "r²SCAN can choose the wrong magnetic order, or give one to a crystal that really has none."], "caution": "The crystal's structure or ground state is in some doubt; see the notes after the results.", "values": {"mean_charges_e": {"Y": 2.3, "Au": 0.97, "O": -1.06}, "charges_of_unlike_sites_e": {"Au1": 0.83, "Au2": 1.11}, "mean_basin_volumes_Å3": {"Y": 12.2, "Au": 16.0, "O": 11.4}}, "structure": {"cell": {"a": 8.311, "b": 10.007, "c": 5.926, "beta": 133.02}, "sites": [["Y", "4e", 0, 0.3756, 0.25], ["Au", "4a", 0, 0, 0], ["Au", "4c", 0.25, 0.25, 0], ["O", "8f", 0.1749, 0.1832, 0.2383], ["O", "8f", 0.1795, 0.4275, 0.0788]], "relaxed_in": "r²SCAN", "starting_structure": "a guess, made by putting other elements into another crystal's structure, and relaxing or resizing it with learned potentials"}, "ground_state": {"method": "r²SCAN", "program": "our DFT code", "energy_above_hull_meV_per_atom": 35, "magnetic_order": "antiferromagnetic"}, "notes_on_the_results": {"notes": ["The remaining notes are on the crystal's structure and ground state.", "Without a U, the gap in r²SCAN of a compound with moments on an open d shell can be several times too narrow."]}, "run_times": {"this_property": ["Our DFT code, r²SCAN single point with Bader charges (28 atoms, 112 k-points, spin-polarised): 70 s on 16 vCPUs (AMD EPYC)."]}}